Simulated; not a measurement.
{"material": "amorphous Si₅₅Y₃₀La₁₅ oxynitride with 36% N", "family": "silicate, aluminate and oxynitride glasses", "design": {"Al": 0, "Mg": 0, "Sr": 0, "La": 15, "Y": 30, "Sc": 0, "Ta": 0, "Ti": 0, "nitrogen": 36}, "nominal_atomic_percent": {"Si": 21.96, "Y": 11.98, "La": 5.99, "O": 38.44, "N": 21.62}, "method": "One small cell of this glass, which a learned potential quenched from the melt. r²SCAN in the DFT code relaxed the atoms without spin, in a cell whose volume the potential had set, and HSE06 was run on the result. A gap lies between a cell's highest filled and lowest empty levels at Γ, so tail and defect states count. The formation energy is from the elements' crystals and O₂ and N₂ molecules, with no correction. The quench is many orders of magnitude faster than any real melt's, and the glass has no hydrogen or pores, so a deposited film may be denser or lighter. This composition may crystallise, unmix or lose nitrogen when it is really melted.", "check_against_measurements": "None of these values has been checked against measurements.", "atoms_in_the_cell": {"La": 5, "N": 17, "O": 31, "Si": 17, "Y": 10}, "shows_crystalline_order": false, "formation_energy_ev_per_atom": -2.647, "r2scan_gap_ev": 3.625, "hse06_gap_ev": 4.584, "relaxation": {"converged": true, "steps": 8, "energy_change_ev": -0.143, "largest_force_left_ev_per_angstrom": 0.043}, "structure_from_the_learned_potential": {"cubic_cell_side_angstrom": 10.265, "positions_angstrom": {"La": [[8.183, 7.27, 9.411], [9.206, 3.575, 0.422], [8.939, 9.447, 2.503], [6.276, 2.361, 2.7], [5.327, 8.479, 1.269]], "N": [[5.616, 0.298, 5.611], [6.745, 4.391, 1.521], [2.594, 9.777, 7.633], [8.335, 4.506, 3.626], [7.997, 1.287, 4.026], [7.126, 4.265, 6.34], [3.01, 5.383, 4.105], [0.647, 7.678, 0.467], [7.384, 4.847, 9.153], [1.914, 10.185, 0.193], [9.674, 3.265, 5.433], [8.771, 6.2, 1.368], [3.895, 1.569, 9.046], [7.57, 8.936, 4.378], [9.192, 3.194, 8.174], [4.804, 8.391, 3.905], [1.078, 4.916, 6.822]], "O": [[3.47, 6.563, 7.106], [9.396, 0.985, 0.717], [0.861, 4.868, 1.233], [5.703, 6.511, 0.103], [3.24, 3.18, 2.238], [3.034, 8.034, 1.713], [0.619, 6.673, 3.054], [10.188, 7.228, 7.938], [9.213, 5.928, 5.686], [1.014, 2.375, 9.991], [10.049, 0.072, 8.738], [3.019, 10.244, 4.835], [2.441, 5.407, 9.097], [2.501, 2.773, 4.621], [6.778, 8.886, 8.348], [6.661, 6.674, 3.173], [1.222, 2.039, 7.044], [5.008, 3.542, 4.262], [1.106, 9.457, 2.611], [0.284, 0.693, 4.657], [8.321, 0.24, 6.597], [1.047, 7.647, 5.753], [7.619, 9.027, 0.679], [3.697, 3.938, 7.102], [6.504, 2.402, 8.218], [4.56, 0.627, 2.894], [6.054, 7.125, 5.86], [4.099, 8.935, 9.492], [4.947, 3.828, 9.915], [0.132, 2.518, 2.958], [6.293, 1.512, 0.29]], "Si": [[6.342, 7.799, 4.381], [3.165, 0.027, 9.168], [7.364, 0.151, 5.253], [9.548, 1.94, 4.292], [0.19, 6.383, 1.501], [0.168, 3.277, 6.999], [8.405, 4.506, 5.289], [7.644, 5.5, 2.472], [5.369, 2.26, 9.445], [1.69, 8.793, 1.235], [0.468, 0.836, 10.026], [0.231, 6.451, 6.526], [4.592, 10.035, 4.314], [3.477, 3.819, 3.755], [2.674, 5.139, 7.49], [6.161, 4.956, 0.045], [7.582, 3.738, 7.884]], "Y": [[2.08, 1.166, 3.148], [3.333, 1.682, 6.582], [2.645, 3.699, 0.188], [0.718, 4.556, 3.834], [2.522, 7.544, 3.988], [1.998, 7.651, 8.806], [5.093, 5.152, 5.794], [7.822, 0.431, 8.894], [4.987, 8.626, 7.252], [0.471, 9.989, 6.621]]}}, "structure_relaxed_by_dft": {"cubic_cell_side_angstrom": 10.265, "positions_angstrom": {"La": [[8.165, 7.252, 9.424], [9.176, 3.573, 0.468], [8.928, 9.377, 2.496], [6.302, 2.378, 2.733], [5.304, 8.477, 1.304]], "N": [[5.631, 0.274, 5.626], [6.669, 4.428, 1.54], [2.596, 9.784, 7.621], [8.259, 4.48, 3.621], [8.024, 1.255, 4.019], [7.15, 4.285, 6.363], [3.049, 5.4, 4.1], [0.631, 7.686, 0.494], [7.367, 4.839, 9.184], [1.916, 10.158, 0.161], [9.66, 3.259, 5.439], [8.767, 6.165, 1.374], [3.947, 1.526, 9.033], [7.567, 8.929, 4.391], [9.211, 3.222, 8.182], [4.775, 8.384, 3.961], [1.104, 4.917, 6.748]], "O": [[3.46, 6.57, 7.083], [9.397, 0.942, 0.672], [0.86, 4.873, 1.191], [5.657, 6.518, 0.062], [3.241, 3.179, 2.239], [3.01, 8.038, 1.726], [0.621, 6.648, 3.062], [10.179, 7.161, 7.939], [9.253, 5.915, 5.617], [1.029, 2.364, 10.011], [10.079, 0.071, 8.704], [3.035, 0.03, 4.837], [2.406, 5.394, 9.054], [2.478, 2.829, 4.616], [6.779, 8.904, 8.336], [6.652, 6.715, 3.145], [1.233, 2.068, 7.071], [4.993, 3.521, 4.284], [1.103, 9.471, 2.621], [0.324, 0.737, 4.675], [8.353, 0.257, 6.59], [1.038, 7.662, 5.75], [7.576, 8.982, 0.712], [3.705, 3.939, 7.097], [6.525, 2.413, 8.229], [4.606, 0.602, 2.893], [6.075, 7.104, 5.859], [4.087, 8.917, 9.488], [4.925, 3.818, 9.909], [0.117, 2.553, 2.959], [6.342, 1.538, 0.299]], "Si": [[6.338, 7.793, 4.386], [3.182, 0.008, 9.152], [7.38, 0.147, 5.257], [9.549, 1.949, 4.284], [0.182, 6.372, 1.512], [0.171, 3.295, 6.994], [8.399, 4.491, 5.274], [7.605, 5.503, 2.472], [5.395, 2.264, 9.457], [1.675, 8.808, 1.249], [0.475, 0.826, 10.001], [0.235, 6.447, 6.501], [4.598, 10.041, 4.327], [3.487, 3.833, 3.748], [2.682, 5.144, 7.454], [6.118, 4.965, 0.05], [7.597, 3.75, 7.901]], "Y": [[2.07, 1.192, 3.167], [3.329, 1.681, 6.584], [2.629, 3.718, 0.195], [0.753, 4.568, 3.932], [2.53, 7.55, 3.972], [1.965, 7.654, 8.819], [5.117, 5.139, 5.8], [7.835, 0.447, 8.886], [5.011, 8.619, 7.227], [0.462, 10.005, 6.602]]}}, "run_times": ["a learned potential's quench at 7 K/ps in LAMMPS, 4 melts to a run, 4 runs (398 to 401 atoms): 4,112 to 4,558 s each on 4 vCPUs (AMD EPYC).", "a learned potential's quench of 6 small cells in LAMMPS (80 atoms): 218 s on 4 vCPUs (AMD EPYC).", "r²SCAN relaxation, 6 runs (78 to 80 atoms): 32 to 133 s each on 16 vCPUs (AMD EPYC, Intel Xeon).", "r²SCAN single point, 6 runs (78 to 80 atoms): 7 to 25 s each on 16 vCPUs (AMD EPYC, Intel Xeon).", "HSE06 single point, 6 runs (78 to 80 atoms): 14 to 45 s each on 16 vCPUs (AMD EPYC, Intel Xeon)."]}